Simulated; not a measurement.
{"property": "the binding of an adsorbed atom to a step, and its effect on the step's energy", "crystal": "fcc Cu", "terrace": "(100)", "step": "the step along [011]", "guest": "O", "series": ["Adsorbed atoms at the step along [011] on Cu(100), by the guest", "O adsorbed at steps, by the surface and its step"], "method": "Plane-wave PAW DFT in VASP 6.6.1, in r²SCAN+rVV10, PBEsol and RPBE, with the datasets O and Cu (made for PBE), a cutoff of 400 eV and 0.3 eV of first-order Methfessel–Paxton smearing, from which the energies are extrapolated to none. In rVV10, b is 11.95. PBEsol relaxed the atoms, keeping their symmetry, until no force passed 0.018 eV/Å, with rough real-space projectors and 12 k-points in the whole zone. Each method's energy is a single point on that structure, stretched to the method's own bulk lattice, on 39 k-points in PBEsol and as dense a mesh in the others. The runs have no spin. There is no spin–orbit, zero-point or thermal term. No reconstruction was tried, though some real faces and edges have one. The slab is a (9 -1 1) vicinal face of 81 atoms, about 6 layers thick with its lowest 39 atoms held, whose terraces are 11.4 Å wide. It has one guest in each 7.6 Å along the steps. The k-mesh is about 1.4 times as dense each way as our usual one. All sites share that cell and k-mesh, and the single points have a dipole correction.", "definitions": "The guest was relaxed from 3 hollow, bridge and top sites in the terrace's middle, and from 6 at the step: the hollows beside its edge or its foot, which is the lower terrace's first bare row, and the edge's bridges and tops. Of those starts, 5 were stopped after at most 15 steps, while still moving and over 0.5 eV above the lowest at the same place. Starts that ended alike are listed once, and one that slid to a repeat of a terrace's site nearer to a step is left out, though it can lie lower. Up to three sites at each place, within 0.15 eV of its lowest, then had each method's single point. No vibrations were calculated, so some sites may be saddles. Sites under the surface, at kinks or in place of a host's atom weren't tried, and may lie lower. The binding is the lowest energy in the terrace's middle less the lowest at the step, so a positive one means that the guest gathers at steps. The ratio of occupancies is the Boltzmann factor of that alone, for dilute guests in equilibrium. The change in the step's energy is for moving one guest from the terraces to each 7.6 Å of step. Distances are PBEsol's, with the edge and the terrace's plane taken at the unrelaxed sites, and neighbours' coordinates are along the step, across it towards the lower terrace, and up from the terrace. A change in the work function is from the clean slab's, is converged only to about 0.04 eV, and is left out where a run's density hadn't settled enough for that.", "known_errors": "This method missed our check against 30 observations of whether a guest gathers at steps, which asked it to beat always guessing steps. The sign of r²SCAN+rVV10's binding was right in 27 of the 29 that it was run on, and PBEsol's and RPBE's in 28 of 30, exactly as many as by that guess. Every wrong sign was that of a binding within about 0.06 eV of zero, and r²SCAN+rVV10's for Fe in Pt compared unlike magnetic states. The test is weak: only two of the observed guests stay on terraces, several were seen as rows and not as single atoms, and it doesn't test the binding's size. Those counts are for our usual k-mesh. On a denser one, r²SCAN+rVV10's binding of S on Cu(100) goes from just under zero to 0.02 eV, which makes that sign wrong too. The cell's size is the largest numerical error that we found. In PBEsol tests of guests on Cu, Mo and Ru, terraces about 1.5 times as wide moved the binding by 0.01 to 0.12 eV, which is 5 to 40% of those over 0.1 eV. From five to seven layers, that of Cu in Mo ranged from 0.30 to 0.35 eV. From five to eight, that of In in Cu fell from 0.13 to 0.09 eV, though on a denser k-mesh only from 0.11 to 0.10. Denser meshes moved four guests' bindings by at most 0.02 eV (17%), but that of S on a thinner slab of Cu(100) from 0.03 to 0.06 eV. For 40 guests on Cu and Ag that we chose for their sensitivity to the mesh, one 1.4 times as dense each way as our usual one moved the bindings by a median of 0.03 eV and by at most 0.05 eV, and those over 0.1 eV by 4 to 30%. On Al, a mesh 1.7 times as dense each way as our usual one moved them by up to 0.05 eV, which took that of Ag from 0.25 to 0.20 eV (20%). Relaxing in each method moved those of In and O on Cu, which have no spin, by under 0.01 eV (5%). In r²SCAN+rVV10 it lowered that of Mo in Cu, whose moment differs between methods, by 0.03 eV (19%). Randomly moved starts found no lower site in four cases.", "binding_to_the_step_eV": {"r²SCAN+rVV10": 0.02, "PBEsol": 0.03, "RPBE": 0.01}, "agreement": "Its sign is too close to tell in at least one method, which is within 0.05 eV of zero.", "lowest_at_the_step": {"r²SCAN+rVV10": "site 2", "PBEsol": "site 2", "RPBE": "site 2"}, "check_of_the_k_mesh": "On the relaxations' mesh, which is about 2.1 times as coarse each way, PBEsol's binding changes by -112 meV (385%), and its energies relative to the terrace by up to 112 meV.", "log10_of_the_ratio_of_the_best_step_site's_occupancy_to_the_best_terrace_site's": {"25 °C": {"r²SCAN+rVV10": 0.3, "PBEsol": 0.5, "RPBE": 0.2}, "200 °C": {"r²SCAN+rVV10": 0.2, "PBEsol": 0.3, "RPBE": 0.2}, "400 °C": {"r²SCAN+rVV10": 0.1, "PBEsol": 0.2, "RPBE": 0.1}}, "change_in_the_step's_energy_at_this_coverage_meV_per_ang": {"r²SCAN+rVV10": -3, "PBEsol": -4, "RPBE": -2}, "clean_step_energy_from_thicker_slabs_meV_per_ang": {"r²SCAN+rVV10": 71, "PBEsol": 65, "RPBE": 46}, "sites": [{"site": 1, "place": "on the terrace", "nearest_atoms": "4 Cu of the terrace at 1.96 to 1.97 Å", "above_the_terrace's_plane_ang": 0.79, "energy_relative_to_the_lowest_on_the_terrace_eV": {"r²SCAN+rVV10": 0.0, "PBEsol": 0.0, "RPBE": 0.0}, "neighbours_from_the_guest_ang": ["Cu 1.28 1.27 -0.78", "Cu -1.28 1.27 -0.78", "Cu 1.28 -1.28 -0.77", "Cu -1.28 -1.28 -0.77", "Cu 0.00 -0.02 -2.65"]}, {"site": 2, "place": "at the step", "nearest_atoms": "2 Cu of the edge at 1.95 Å and 2 Cu of the terrace at 1.99 Å", "beyond_the_edge_ang": -1.25, "above_the_edge_ang": 0.8, "energy_relative_to_the_lowest_on_the_terrace_eV": {"r²SCAN+rVV10": -0.02, "PBEsol": -0.03, "RPBE": -0.01}, "neighbours_from_the_guest_ang": ["Cu -1.29 1.18 -0.86", "Cu 1.29 1.18 -0.86", "Cu -1.27 -1.32 -0.77", "Cu 1.27 -1.32 -0.77", "Cu 0.00 -0.02 -2.67"]}, {"site": 3, "place": "at the step", "nearest_atoms": "2 Cu of the terrace at 1.94 Å and 2 Cu of the foot at 2.02 Å", "beyond_the_edge_ang": 2.66, "above_the_edge_ang": -0.92, "energy_above_this_place's_lowest_in_the_relaxations_eV": {"PBEsol": 0.33}}, {"site": 4, "place": "at the step", "nearest_atoms": "2 Cu of the edge at 1.84 Å and 1 Cu of the foot at 1.95 Å", "beyond_the_edge_ang": 1.14, "above_the_edge_ang": 0.3, "energy_above_this_place's_lowest_in_the_relaxations_eV": {"PBEsol": 0.38}}], "clean_slab_in_PBEsol": {"work_function_eV": 4.59, "atom_of_the_terrace": {"neighbours_within_3.0_ang": 8, "filled_d_states'_centre_relative_to_the_Fermi_level_eV": -2.44}, "atom_of_the_foot": {"neighbours_within_3.0_ang": 10, "filled_d_states'_centre_relative_to_the_Fermi_level_eV": -2.66}, "atom_of_the_edge": {"neighbours_within_3.0_ang": 7, "filled_d_states'_centre_relative_to_the_Fermi_level_eV": -2.41}}, "bulk_lattices_ang": {"r²SCAN+rVV10": {"a": 3.571}, "PBEsol": {"a": 3.57}, "RPBE": {"a": 3.677}}, "doubts": ["Some of these results are doubtful; see the notes after them."], "notes_on_the_results": {"doubts": ["The binding is unusually sensitive to the k-mesh."]}, "run_times": ["r²SCAN+rVV10 fit of a bulk lattice, in VASP (1 atoms): 269 s on 16 vCPUs (AMD EPYC).", "PBEsol fit of a bulk lattice, in VASP (1 atoms): 50 s on 16 vCPUs (AMD EPYC).", "RPBE fit of a bulk lattice, in VASP (1 atoms): 55 s on 16 vCPUs (AMD EPYC).", "PBEsol relaxation of a slab, in VASP (27 atoms): 529 s on 16 vCPUs (AMD EPYC).", "PBEsol relaxation of a slab, in VASP, 4 runs (82 atoms): 1,542 to 3,414 s each on 32 vCPUs (AMD EPYC).", "PBEsol relaxation of a slab, in VASP, which ended unfinished, 5 runs (82 atoms): 2,377 to 4,847 s each on 32 vCPUs (AMD EPYC).", "PBEsol single point of a slab, in VASP, 4 runs (81 to 82 atoms): 979 to 2,142 s each on 32 vCPUs (AMD EPYC, Intel Xeon).", "r²SCAN+rVV10 single point of a slab, in VASP, 2 runs (82 atoms): 2,344 to 2,727 s each on 32 vCPUs (AMD EPYC, Intel Xeon).", "RPBE single point of a slab, in VASP, 2 runs (82 atoms): 1,590 to 1,935 s each on 32 vCPUs (AMD EPYC, Intel Xeon)."]}